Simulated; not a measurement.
{"series": "Selective deposition: each precursor on a layer of Si(nPr)(OMe)₃ [trimethoxy(propyl)silane] on amorphous TiO₂ with 4.1 OH per nm²", "what_changes": "the precursor", "about": "These values are gathered from the members' own records, and the series may have further members that aren't given here. A pair of members is compared in the methods that have both. The methods disagree on it if two put it in opposite orders, each by more than any stated margin, and it's otherwise too close to tell if one is within that margin. Signs are counted likewise. A percentage is null where the mean size is within the margin. Agreement between methods doesn't show that they're right.", "quantities": [{"quantity": "the whole precursor's adsorption energy on the full layer, in eV", "methods_and_checks": ["Plane-wave PAW DFT on slabs in the DFT code. Learned potentials proposed the structures, r²SCAN+rVV10 converged them, and any other method is a single point on those. Energies have no zero-point terms. Each member has the fastest of its searched reactions, by transition-state theory at 250 °C and 10 Pa, so the sort can change along the series. A product can fall back until its by-product leaves, or until a further step uses it up, which is assumed to take a second. An H atom that splits off an arriving molecule on a metal is assumed not to return. The layer is one packing in a small periodic cell, on an ideal slab, and a missing molecule repeats in every cell. A real layer has a range of gaps, and boundaries and dirt, and can spread aside to make room. A co-reactant can also change it, as by hydrolysing a silane's remaining ligands. So these numbers don't say whether a real film grows. No barrier in a layer has been checked against a measurement. Forty cases on layers were searched again, from another seed and with twice the effort. In r²SCAN+rVV10, 76 bound states moved by 0.06 eV on average (5% of the binding), and three were lower by 0.2 to 0.9 eV. 126 reactions' tops moved by 0.15 eV (13% of their mean distance from the gas's level): 12 were lower by 0.2 to 1.3 eV, and 14 higher by 0.2 to 1.0. So the fastest rate at 250 °C moved over a hundredfold on 17 of 75 faces. Both searches share their potentials and their rules for sites, and can miss the same path. These are calculated steps on ideal slabs, and no forecast of whether or where a film grows, even where the methods agree. A rule that we built on such steps called 22 of 50 published cases of selective deposition rightly (44%), where always saying “no selectivity” gets 25."], "members": [{"member": "Hf(NMe₂)₄ [tetrakis(dimethylamido)hafnium]", "r²SCAN+rVV10": -0.89, "rev-vdW-DF2": -0.8, "optB88-vdW": -1.22, "HSE06-D3(BJ)": -0.96}, {"member": "HfCl₄ [hafnium tetrachloride]", "note": "It binds more strongly beyond a barrier to its entry.", "r²SCAN+rVV10": -1.51, "rev-vdW-DF2": -1.22, "optB88-vdW": -1.46, "HSE06-D3(BJ)": -1.48, "ωB97M-V": -1.67}, {"member": "MoO₂Cl₂ [dichlorodioxomolybdenum]", "r²SCAN+rVV10": -1.34, "rev-vdW-DF2": -1.16, "optB88-vdW": -1.43, "HSE06-D3(BJ)": -1.6, "ωB97M-V": -1.37}, {"member": "Ru(EtCp)₂ [bis(ethylcyclopentadienyl)ruthenium]", "r²SCAN+rVV10": -0.87, "rev-vdW-DF2": -0.77, "optB88-vdW": -1.16}, {"member": "Ru(tmm)(CO)₃ [tricarbonyl(trimethylenemethane)ruthenium]", "r²SCAN+rVV10": -0.66, "rev-vdW-DF2": -0.59, "optB88-vdW": -0.87, "HSE06-D3(BJ)": -0.7, "ωB97M-V": -0.72}]}, {"quantity": "the energy of the fastest reaction's top on the full layer, from the reactants, in eV", "methods_and_checks": ["Plane-wave PAW DFT on slabs in the DFT code. Learned potentials proposed the structures, r²SCAN+rVV10 converged them, and any other method is a single point on those. Energies have no zero-point terms. Each member has the fastest of its searched reactions, by transition-state theory at 250 °C and 10 Pa, so the sort can change along the series. A product can fall back until its by-product leaves, or until a further step uses it up, which is assumed to take a second. An H atom that splits off an arriving molecule on a metal is assumed not to return. The layer is one packing in a small periodic cell, on an ideal slab, and a missing molecule repeats in every cell. A real layer has a range of gaps, and boundaries and dirt, and can spread aside to make room. A co-reactant can also change it, as by hydrolysing a silane's remaining ligands. So these numbers don't say whether a real film grows. No barrier in a layer has been checked against a measurement. Forty cases on layers were searched again, from another seed and with twice the effort. In r²SCAN+rVV10, 76 bound states moved by 0.06 eV on average (5% of the binding), and three were lower by 0.2 to 0.9 eV. 126 reactions' tops moved by 0.15 eV (13% of their mean distance from the gas's level): 12 were lower by 0.2 to 1.3 eV, and 14 higher by 0.2 to 1.0. So the fastest rate at 250 °C moved over a hundredfold on 17 of 75 faces. Both searches share their potentials and their rules for sites, and can miss the same path. These are calculated steps on ideal slabs, and no forecast of whether or where a film grows, even where the methods agree. A rule that we built on such steps called 22 of 50 published cases of selective deposition rightly (44%), where always saying “no selectivity” gets 25."], "members": [{"member": "Hf(NMe₂)₄ [tetrakis(dimethylamido)hafnium]", "note": "O–H* + Hf(NMe₂)₄ → O–Hf(NMe₂)₃* + HNMe₂. Its top is a constrained structure, and no saddle. Somewhere on its path other bonds changed too, or an inhibitor was pushed up.", "r²SCAN+rVV10": -0.19, "rev-vdW-DF2": -0.11, "optB88-vdW": -0.62, "HSE06-D3(BJ)": -0.2}, {"member": "HfCl₄ [hafnium tetrachloride]", "note": "O–H* + HfCl₄ → O–HfCl₃* + HCl. Its top is a constrained structure, and no saddle.", "r²SCAN+rVV10": -0.55, "rev-vdW-DF2": -0.3, "optB88-vdW": -0.59, "HSE06-D3(BJ)": -0.64, "ωB97M-V": -0.67}, {"member": "MoO₂Cl₂ [dichlorodioxomolybdenum]", "note": "O–H* + MoO₂Cl₂ → O–MoO₂Cl* + HCl. Its top is a constrained structure, and no saddle. Its products apart lie higher still.", "r²SCAN+rVV10": -0.66, "rev-vdW-DF2": -0.54, "optB88-vdW": -0.78, "HSE06-D3(BJ)": -0.91, "ωB97M-V": -0.56}, {"member": "Ru(tmm)(CO)₃ [tricarbonyl(trimethylenemethane)ruthenium]", "note": "[C₅H₁₃O₂Si]* + Ru(tmm)(CO)₃ → [C₅H₁₃O₂Si]Ru(tmm)(CO)₂* + CO, where the inhibitor's group is in square brackets.", "r²SCAN+rVV10": 1.05, "rev-vdW-DF2": 1.13, "optB88-vdW": 0.75, "HSE06-D3(BJ)": 1.07, "ωB97M-V": 0.87}]}, {"quantity": "the whole precursor's adsorption energy on the layer with one molecule missing, in eV", "methods_and_checks": ["Plane-wave PAW DFT on slabs in the DFT code. Learned potentials proposed the structures, r²SCAN+rVV10 converged them, and any other method is a single point on those. Energies have no zero-point terms. Each member has the fastest of its searched reactions, by transition-state theory at 250 °C and 10 Pa, so the sort can change along the series. A product can fall back until its by-product leaves, or until a further step uses it up, which is assumed to take a second. An H atom that splits off an arriving molecule on a metal is assumed not to return. The layer is one packing in a small periodic cell, on an ideal slab, and a missing molecule repeats in every cell. A real layer has a range of gaps, and boundaries and dirt, and can spread aside to make room. A co-reactant can also change it, as by hydrolysing a silane's remaining ligands. So these numbers don't say whether a real film grows. No barrier in a layer has been checked against a measurement. Forty cases on layers were searched again, from another seed and with twice the effort. In r²SCAN+rVV10, 76 bound states moved by 0.06 eV on average (5% of the binding), and three were lower by 0.2 to 0.9 eV. 126 reactions' tops moved by 0.15 eV (13% of their mean distance from the gas's level): 12 were lower by 0.2 to 1.3 eV, and 14 higher by 0.2 to 1.0. So the fastest rate at 250 °C moved over a hundredfold on 17 of 75 faces. Both searches share their potentials and their rules for sites, and can miss the same path. These are calculated steps on ideal slabs, and no forecast of whether or where a film grows, even where the methods agree. A rule that we built on such steps called 22 of 50 published cases of selective deposition rightly (44%), where always saying “no selectivity” gets 25."], "members": [{"member": "Hf(NMe₂)₄ [tetrakis(dimethylamido)hafnium]", "rev-vdW-DF2": -0.87, "optB88-vdW": -1.26, "HSE06-D3(BJ)": -1.09}, {"member": "HfCl₄ [hafnium tetrachloride]", "r²SCAN+rVV10": -1.82, "rev-vdW-DF2": -1.5, "optB88-vdW": -1.79, "HSE06-D3(BJ)": -2.09, "ωB97M-V": -2.0}, {"member": "MoO₂Cl₂ [dichlorodioxomolybdenum]", "r²SCAN+rVV10": -1.25, "rev-vdW-DF2": -0.96, "optB88-vdW": -1.21, "HSE06-D3(BJ)": -1.47, "ωB97M-V": -1.3}, {"member": "Ru(EtCp)₂ [bis(ethylcyclopentadienyl)ruthenium]", "r²SCAN+rVV10": -0.94, "rev-vdW-DF2": -0.84, "optB88-vdW": -1.2, "HSE06-D3(BJ)": -1.1}, {"member": "Ru(tmm)(CO)₃ [tricarbonyl(trimethylenemethane)ruthenium]", "r²SCAN+rVV10": -0.82, "rev-vdW-DF2": -0.68, "optB88-vdW": -1.03}]}, {"quantity": "the energy of the fastest reaction's top on the layer with one molecule missing, from the reactants, in eV", "methods_and_checks": ["Plane-wave PAW DFT on slabs in the DFT code. Learned potentials proposed the structures, r²SCAN+rVV10 converged them, and any other method is a single point on those. Energies have no zero-point terms. Each member has the fastest of its searched reactions, by transition-state theory at 250 °C and 10 Pa, so the sort can change along the series. A product can fall back until its by-product leaves, or until a further step uses it up, which is assumed to take a second. An H atom that splits off an arriving molecule on a metal is assumed not to return. The layer is one packing in a small periodic cell, on an ideal slab, and a missing molecule repeats in every cell. A real layer has a range of gaps, and boundaries and dirt, and can spread aside to make room. A co-reactant can also change it, as by hydrolysing a silane's remaining ligands. So these numbers don't say whether a real film grows. No barrier in a layer has been checked against a measurement. Forty cases on layers were searched again, from another seed and with twice the effort. In r²SCAN+rVV10, 76 bound states moved by 0.06 eV on average (5% of the binding), and three were lower by 0.2 to 0.9 eV. 126 reactions' tops moved by 0.15 eV (13% of their mean distance from the gas's level): 12 were lower by 0.2 to 1.3 eV, and 14 higher by 0.2 to 1.0. So the fastest rate at 250 °C moved over a hundredfold on 17 of 75 faces. Both searches share their potentials and their rules for sites, and can miss the same path. These are calculated steps on ideal slabs, and no forecast of whether or where a film grows, even where the methods agree. A rule that we built on such steps called 22 of 50 published cases of selective deposition rightly (44%), where always saying “no selectivity” gets 25."], "members": [{"member": "Hf(NMe₂)₄ [tetrakis(dimethylamido)hafnium]", "note": "O–H* + Hf(NMe₂)₄ → O–Hf(NMe₂)₃* + HNMe₂. Its top is a constrained structure, and no saddle.", "r²SCAN+rVV10": -0.88, "rev-vdW-DF2": -0.7, "optB88-vdW": -1.13, "HSE06-D3(BJ)": -0.96}, {"member": "HfCl₄ [hafnium tetrachloride]", "note": "O–H* + HfCl₄ → O–HfCl₃* + HCl. Somewhere on its path other bonds changed too, or an inhibitor was pushed up.", "r²SCAN+rVV10": -1.21, "rev-vdW-DF2": -0.91, "optB88-vdW": -1.17, "HSE06-D3(BJ)": -1.37, "ωB97M-V": -1.23}, {"member": "MoO₂Cl₂ [dichlorodioxomolybdenum]", "note": "O–H* + MoO₂Cl₂ → O–MoO₂Cl* + HCl, at another place.", "r²SCAN+rVV10": -0.23, "rev-vdW-DF2": 0.0, "optB88-vdW": -0.19, "HSE06-D3(BJ)": -0.36, "ωB97M-V": -0.14}, {"member": "Ru(EtCp)₂ [bis(ethylcyclopentadienyl)ruthenium]", "note": "O–H* + Ru(EtCp)₂ → O–Ru(EtCp)* + EtCpH.", "r²SCAN+rVV10": 0.93, "rev-vdW-DF2": 0.87, "optB88-vdW": 0.4, "HSE06-D3(BJ)": 0.94}, {"member": "Ru(tmm)(CO)₃ [tricarbonyl(trimethylenemethane)ruthenium]", "note": "O–H* + Ru(tmm)(CO)₃ → O–Ru(CO)₃(tmm·H)*.", "r²SCAN+rVV10": 0.41, "rev-vdW-DF2": 0.54, "optB88-vdW": 0.21, "HSE06-D3(BJ)": 0.46}]}]}